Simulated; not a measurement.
{"series": "Rh clusters on W(110), with half a layer of O in threefold hollows (2×1)", "what_changes": "the number of atoms", "about": "These values are gathered from the members' own records, and the series may have further members that aren't given here. A pair of members is compared in the methods that have both. The methods disagree on it if two put it in opposite orders, each by more than any stated margin, and it's otherwise too close to tell if one is within that margin. Signs are counted likewise. A percentage is null where the mean size is within the margin. Agreement between methods doesn't show that they're right.", "quantities": [{"quantity": "energy per atom over the bulk metal, in eV", "methods_and_checks": ["Slab DFT in our DFT code, on the lowest flat and heaped clusters that a search with learned potentials and DFT found. Each semilocal method relaxed those, and any hybrid's or VASP's values are single points. A positive binding is a gain. One that breaks or much stretches a bond of the slab counts as reacted, and is used only where no other was found, or where most clusters react. A cluster is heaped if an atom sits on top of others, or stands over 1.2 Å above one and clearly further from the slab, so an upright one counts. Any other is called flat, and can be tilted, puckered or even three-dimensional. Either may be a saddle. This method missed our own marks against measurements. In r²SCAN+rVV10, dimers' binding on metals had a median error of 47% (0.09 eV; always guessing the measured median gives 34%), too strong in 6 of 14, with the right sign in 10 of 11 changes over 0.1 eV. Lone atoms' binding, nearly all on metals, had a median error of 26% (0.53 eV; always guessing the measured median gives 15%), too strong in 21 of 26, with the right sign in 48 of 62 changes over 0.1 eV. Whether the flat cluster of six is the lower gave the observed wetting in 50 of 59 pairs, and wrongly said 'wets' in 9 and 'does not wet' in 0, while guessing that metals alone are wetted gets 50. No nitride, silica or passivated face was among these. The search can miss a form's lowest cluster, and the slab, its mesh or a sheet's cell can be too small. A search of twice the effort from another seed, on 25 random pairs whose surface mostly stays intact, ended over 0.1 eV lower for 8 of 129 structures and as much higher for 1 (by at most 1.2 eV, or 11% of that one's binding against free atoms). It found 6 forms that the first hadn't, and missed 3. With a denser mesh (and a metal one layer thicker) or a wider sheet, the binding per atom of 12 clusters of four against free atoms moved by at most 0.09 eV (2%). Heaped less flat moved by at most 0.11 eV (10% of its mean size), but for one case whose new search missed the lowest heap, by 2.0 eV."], "members": [{"member": "2 atoms", "note": "The surface reacts, and a lower structure may well have been missed.", "r²SCAN+rVV10": 0.19, "RPBE": 0.01, "PBEsol": 0.27}, {"member": "3 atoms", "note": "The surface reacts, and a lower structure may well have been missed.", "r²SCAN+rVV10": 0.1, "RPBE": -0.03, "PBEsol": 0.14}], "agreement": {"margin": 0.04, "all methods": {"on_each_member's_sign": {"agree": 0, "disagree": 0, "too_close_to_tell": 2}, "on_each_pair's_order": {"agree": 0, "disagree": 0, "too_close_to_tell": 1}}, "RPBE against r²SCAN+rVV10": {"on_each_member's_sign": {"agree": 0, "disagree": 0, "too_close_to_tell": 2}, "on_each_pair's_order": {"agree": 0, "disagree": 0, "too_close_to_tell": 1}, "mean_difference": -0.155, "mean_absolute_difference_as_percent_of_the_mean_size": 106.9, "mean_absolute_difference_in_changes_between_members_as_percent_of_their_mean_size": 55.6}, "PBEsol against r²SCAN+rVV10": {"on_each_member's_sign": {"agree": 2, "disagree": 0}, "on_each_pair's_order": {"agree": 1, "disagree": 0}, "mean_difference": 0.06, "mean_absolute_difference_as_percent_of_the_mean_size": 41.4, "mean_absolute_difference_in_changes_between_members_as_percent_of_their_mean_size": 44.4}}}]}